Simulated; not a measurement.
{"formula": "Ba4Re2O9(BO3)", "space_group": "Cm", "property": "magnetic ground state among collinear orders", "method": {"name": "r²SCAN", "program": "dft", "known_error": "On insulators without a U in our tests, it told rightly whether a magnet has a net moment or is an antiferromagnet in 124 of 135, missed measured ordered moments by 0.4 μB on average, and gave an order to 9 of 22 that really have none. Its competing phases and elements may have used any of our builds. Put on one zero, their energies agreed within 0.13 meV per atom in nine of ten, but about one magnetic run in fifty ended in another state."}, "notes": ["The moments are spins alone, and a site's is that within a sphere whose radius is about 0.4 of its atom's shortest bond. That holds only a third to three quarters of a 4d or 5d ion's spin.", "A label such as Re2 counts that element's sites, in the structure's order.", "The values with spin–orbit coupling rest on a further run, with no atom moved and the spins started along c. All the others leave it out.", "The magnetic orders were compared without spin–orbit coupling, which is strong on Re, and can change which is lowest."], "caution": "Some of these results are doubtful; see the notes after them.", "values": {"magnetic_order": "antiferromagnetic", "kind_of_order_is_decided_in_this_method": true, "net_moment_μB_per_formula_unit": 0.0, "site_moments_μB": {"Re2": [0.33, -0.33], "O8": [0.11, -0.11]}, "with_spin_orbit": {"sizes_of_spin_moments_μB": {"Re": {"from": 0.0, "to": 0.32}}}, "without_it_on_the_same_k_points": {"sizes_of_spin_moments_μB": {"Re": {"from": 0.0, "to": 0.33}}}, "list_of_orders": [{"order": "the ground state's order (spins opposed in all of the Re2–Re2 pairs at 5.72 Å, half at 5.94 Å and half at 9.73 Å)", "energy_meV_per_magnetic_atom": -9.4}, {"order": "spins opposed in none of the Re2–Re2 pairs at 5.72 Å, none at 5.94 Å and all at 9.73 Å", "energy_meV_per_magnetic_atom": 0.0}, {"order": "parallel spins", "energy_meV_per_magnetic_atom": 0}, {"order": "spins opposed in none of the Re2–Re2 pairs at 5.72 Å, all at 5.94 Å and all at 9.73 Å", "energy_meV_per_magnetic_atom": 0.1}]}, "structure": {"cell": {"a": 10.413, "b": 5.721, "c": 9.966, "beta": 112.6}, "sites": [["Ba", "2a", 0, 0, 0], ["Ba", "2a", 0.1837, 0, 0.4861], ["Ba", "2a", 0.428, 0, 0.2567], ["Ba", "2a", 0.6223, 0, 0.7536], ["Re", "2a", 0.7196, 0, 0.1483], ["Re", "2a", 0.8945, 0, 0.6073], ["B", "2a", 0.3802, 0, 0.8341], ["O", "2a", 0.055, 0, 0.7608], ["O", "2a", 0.4675, 0, 0.979], ["O", "2a", 0.7058, 0, 0.5316], ["O", "2a", 0.8987, 0, 0.257], ["O", "4b", 0.1494, 0.2748, 0.2353], ["O", "4b", 0.2234, 0.2765, 0.0196], ["O", "4b", 0.3417, 0.2089, 0.7557], ["O", "4b", 0.4303, 0.2527, 0.5122]], "relaxed_in": "r²SCAN", "starting_structure": "a guess, made by putting other elements into another crystal's structure, and relaxing or resizing it with learned potentials"}, "ground_state": {"method": "r²SCAN", "program": "dft", "energy_above_hull_meV_per_atom": 0}, "notes_on_the_results": {"notes": ["By their coarse meshes of k-points, the list's energies can be several meV off.", "Spins are opposed in all of the Re2–Re2 pairs at 5.72 Å and in half at 5.94 Å. The spins form alternating (1 1 −1) layers, 4.7 Å apart.", "This is the lowest state found from six collinear starts. The list's distances and energies, per magnetic atom, are from rougher runs with fewer k-points, on the structure relaxed from parallel spins. With the full k-points, and relaxed only where that promised a gain, this state lies 9.4 meV per magnetic atom below parallel spins. Relaxing this order promised next to no gain, so its structure is the one to which the parallel start relaxed. The list leaves out further states, from +0.1 up. The atoms that count as magnetic here are half of the Re.", "Without a U, the gap in r²SCAN of a compound with moments on an open d shell can be several times too narrow."]}}